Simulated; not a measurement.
{"material": "Fm-3m LiBr(100) on P-3m1 Mg₃Sb₂(0001)", "family": "junctions of semiconductors and insulators", "design": {"substrate": "Mg3Sb2", "film": "LiBr", "fit": 1}, "method": "One abrupt interface between two stoichiometric slabs in vacuum, at 0 K, with the film strained to the substrate. Indices are on the axes of each space group's standard setting. Each crystal was relaxed beforehand in r²SCAN+rVV10 in VASP. The learned potential PET-MAD ranked its faces and endings, and with D3 chose the arrangement, and but for magnetic metals and some other magnets set the film's thinning and inner displacements and each slab's far face, which DFT holds as they are. r²SCAN+rVV10 in our DFT code (PAW, 480 eV, dipole correction) relaxed up to 6 Å on each side of the interface, and the same atoms of each slab alone, for up to three pairs of endings. The values are those of the pair with the highest work of separation less the cost of its two cuts, which is the potential's less what the bare slabs gain in DFT. Band edges are those of the unstrained bulk crystals in HSE06, plus any spin–orbit shift from r²SCAN in VASP, lined up by the atoms' potentials in each slab's middle, and followed to the interface along any field there.", "check_against_measurements": {"summary": "The valence offsets were compared with published measurements on 103 pairs, whatever face was measured, and the conduction offsets on 40, many of them derived from measured gaps. They were 0.91 and 0.93 eV off (root mean square). Half of the valence offsets were within 0.38 eV, but 19 missed by over 1 eV, and the worst by 3.9 eV. Sorted afterwards, those with a face that is said to be made neutral by a partly filled plane, or with a warning of a field, did no better than predicting no change, and those with a gap of over 6 eV were about 1.2 eV off. The work and the dipole are unchecked. About a fifth of the library was added after this comparison: most of its magnets, ordered alloys and semimetals, every crystal of over 24 atoms, and those with Pr, Nd or a noble gas.", "properties": {"valence offset": {"bar": "missed, with a mean error in a change of 0.92 eV, against a bar of 0.35 and 1.76 for predicting no change", "least_change_taken_as_resolved": "0.95 eV"}, "conduction offset": {"bar": "missed, with a mean error in a change of 0.70 eV, against a bar of 0.35 and 1.42 for predicting no change", "least_change_taken_as_resolved": "0.95 eV"}}}, "known_limit": "Our DFT code often warns that a k-mesh, which is shifted off Γ, lacks the crystal's symmetry. For 107 bulk crystals with that warning, the HSE06 gaps were within 0.1 eV of VASP's. Its effect on the slabs is untested.", "warnings": ["Nothing tests how far the two crystals would react in time, or whether this interface could be grown. Other faces, endings or oxygen contents can give very different values."], "substrate": {"formula": "Mg3Sb2", "space_group": "P-3m1", "lattice_lengths_A": [4.559, 4.559, 7.203], "face": "(0001)", "cells_in_the_ending": 1, "outer_planes_before_relaxing": "Mg, Sb at 1.0 Å, Mg at 2.6 Å", "on_the_relaxed_bare_face": "each element's outermost atom lies at a depth of 0.0 Å for Mg and 0.7 Å for Sb", "hse06_gap_eV": 0.52, "r2scan_rvv10_gap_without_spin_orbit_coupling_eV": 0.54, "spin_orbit_coupling_included": true, "bare_ionisation_energy_eV": 3.57, "bare_electron_affinity_eV": 3.05}, "film": {"formula": "LiBr", "space_group": "Fm-3m", "lattice_lengths_A": [5.442, 5.442, 5.442], "face": "(100)", "cells_in_the_ending": 1, "outer_planes_before_relaxing": "LiBr, LiBr at 2.7 Å", "on_the_relaxed_bare_face": "each element's outermost atom lies at a depth of 0.0 Å for Br and 0.2 Å for Li", "note": "The lattice lengths are the unstrained crystal's, and the bare levels the strained film's.", "hse06_gap_eV": 6.13, "r2scan_rvv10_gap_without_spin_orbit_coupling_eV": 5.91, "spin_orbit_coupling_included": true, "bare_ionisation_energy_eV": 7.14, "bare_electron_affinity_eV": 1.01}, "fit": "6 cells of LiBr(100) on 5 of Mg₃Sb₂(0001), with [01-1] along [1-100], in 90.0 Å² and 184 atoms; the film is strained by +2.6% and −1.3% in the plane and −0.2% along its normal", "values": {"valence_offset_eV": -3.65, "conduction_offset_eV": 1.96, "work_of_separation_J_per_m2": 0.44, "shortest_distance_across_A": 2.72, "interface_dipole_eV": -0.08, "alignment": "straddling (type I), with the lower conduction edge in Mg₃Sb₂ and the higher valence edge in Mg₃Sb₂"}, "standard_errors": {}, "definitions": {"valence_offset_eV": "The film's valence edge less the substrate's.", "conduction_offset_eV": "The film's conduction edge less the substrate's.", "work_of_separation_J_per_m2": "The energy to part the interface into two relaxed slabs, with the film still strained.", "shortest_distance_across_A": "The shortest distance between an atom of the substrate and one of the film.", "interface_dipole_eV": "How far joining raises the film's levels against the substrate's, from where a common vacuum level puts them."}, "search": ["the learned potential PET-MAD, with D3's dispersion, relaxed 32 placings, and has a work of separation of 0.62 J/m² for this one", "Mg₃Sb₂ ends, before relaxing and in one cell of its face, in Mg, Sb at 1.0 Å, Mg at 2.6 Å", "LiBr ends, before relaxing and in one cell of its face, in LiBr, LiBr at 2.7 Å"], "other_endings": [], "bonding": "shortest distance across 2.72 Å (Br–Mg, the film's atom first); contacts within 1.17 times their covalent radii and 0.7 Å of both atoms' shortest: Br–Mg 4.4 per nm² at 2.72–2.74 Å, Li–Sb 1.1 per nm² at 2.95 Å", "structure": {"cell_A": [[0.0, 7.897, 0.0], [-11.398, -3.948, 0.0], [0.0, 0.0, 60.48]], "symbols": "Mg Sb Mg Sb Mg Mg Sb Mg Sb Mg Mg Sb Mg Sb Mg Mg Sb Mg Sb Mg Mg Sb Mg Sb Mg Mg Sb Mg Sb Mg Mg Sb Mg Sb Mg Mg Sb Mg Sb Mg Mg Sb Mg Sb Mg Mg Sb Mg Sb Mg Mg Sb Mg Sb Mg Mg Sb Mg Sb Mg Mg Sb Mg Sb Mg Mg Sb Mg Sb Mg Mg Sb Mg Sb Mg Mg Sb Mg Sb Mg Mg Sb Mg Sb Mg Mg Sb Mg Sb Mg Mg Sb Mg Sb Mg Mg Sb Mg Sb Mg Li Br Li Br Li Br Li Br Li Br Li Br Li Br Li Br Li Br Li Br Li Br Li Br Li Br Li Br Li Br Li Br Li Br Li Br Li Br Li Br Li Br Li Br Li Br Li Br Li Br Li Br Li Br Li Br Li Br Li Br Li Br Li Br Li Br Li Br Li Br Li Br Li Br Li Br Li Br Li Br Li Br Li Br", "substrate_atoms": 100, "positions_from_the_learned_potential_A": [[-6.84, 1.32, 7.41], [-9.12, 2.64, 8.12], [-9.11, 0.0, 9.85], [-6.84, 1.32, 11.44], [-9.12, 2.63, 12.45], [-6.84, 1.32, 14.37], [-9.12, 2.63, 15.37], [-9.12, 0.0, 17.01], [-6.84, 1.32, 18.65], [-9.12, 2.63, 19.65], [-6.84, 1.32, 21.57], [-9.12, 2.63, 22.57], [-9.12, 0.0, 24.21], [-6.84, 1.32, 25.85], [-9.12, 2.63, 26.85], [-6.84, 1.32, 28.77], [-9.14, 2.64, 29.73], [-9.11, 0.13, 31.49], [-7.1, 1.49, 33.15], [-9.35, 2.86, 34.08], [-2.28, 1.32, 7.41], [-4.56, 2.64, 8.12], [-4.55, 0.0, 9.85], [-2.28, 1.32, 11.44], [-4.56, 2.63, 12.45], [-2.28, 1.32, 14.37], [-4.56, 2.63, 15.37], [-4.56, 0.0, 17.01], [-2.28, 1.32, 18.65], [-4.56, 2.63, 19.65], [-2.28, 1.32, 21.57], [-4.56, 2.63, 22.57], [-4.56, 0.0, 24.21], [-2.28, 1.32, 25.85], [-4.56, 2.63, 26.85], [-2.28, 1.32, 28.77], [-4.56, 2.61, 29.84], [-4.55, -0.29, 31.29], [-2.08, 1.48, 33.15], [-4.59, 2.63, 32.99], [-4.56, 5.27, 7.41], [-6.84, -1.31, 8.12], [-6.83, 3.95, 9.85], [-4.56, 5.26, 11.44], [-6.84, -1.32, 12.45], [-4.56, 5.26, 14.37], [-6.84, -1.32, 15.37], [-6.84, 3.95, 17.01], [-4.56, 5.26, 18.65], [-6.84, -1.32, 19.65], [-4.56, 5.26, 21.57], [-6.84, -1.32, 22.57], [-6.84, 3.95, 24.21], [-4.56, 5.26, 25.85], [-6.84, -1.32, 26.85], [-4.56, 5.26, 28.77], [-6.85, -1.32, 29.74], [-7.07, 4.05, 31.47], [-4.61, 5.4, 33.2], [-6.87, -1.12, 34.02], [-9.12, -2.63, 7.41], [-0.0, 2.64, 8.12], [-11.39, -3.94, 9.85], [-9.12, -2.63, 11.44], [0.0, 2.63, 12.45], [-9.12, -2.63, 14.37], [0.0, 2.63, 15.37], [0.0, 0.0, 17.01], [-9.12, -2.63, 18.65], [0.0, 2.63, 19.65], [-9.12, -2.63, 21.57], [0.0, 2.63, 22.57], [0.0, 0.0, 24.21], [-9.12, -2.63, 25.85], [0.0, 2.63, 26.85], [-9.12, -2.63, 28.77], [-11.38, -1.31, 29.73], [-0.04, 0.12, 31.5], [-9.09, -2.48, 33.05], [-11.23, -1.09, 34.09], [-0.0, 5.27, 7.41], [-2.28, 6.59, 8.12], [-2.27, 3.95, 9.85], [-11.4, 1.32, 11.44], [-2.28, 6.58, 12.45], [0.0, 5.26, 14.37], [-2.28, 6.58, 15.37], [-2.28, 3.95, 17.01], [0.0, 5.26, 18.65], [-2.28, 6.58, 19.65], [0.0, 5.26, 21.57], [-2.28, 6.58, 22.57], [-2.28, 3.95, 24.21], [0.0, 5.26, 25.85], [-2.28, 6.58, 26.85], [0.0, 5.26, 28.77], [-2.27, 6.57, 29.74], [-2.06, 4.0, 31.43], [-0.1, 5.41, 33.04], [-2.34, 6.76, 34.01], [-0.8, 1.17, 52.84], [-2.7, -0.81, 53.07], [-2.69, -0.8, 50.37], [-0.8, 1.17, 50.29], [-0.8, 5.12, 47.62], [-2.7, -0.81, 47.62], [-2.7, -0.81, 44.9], [-0.8, 5.12, 44.9], [-0.8, 5.12, 42.19], [-2.7, -0.81, 42.19], [-2.74, -0.85, 39.66], [-0.77, 5.13, 39.44], [-0.79, 5.07, 36.88], [-2.65, -0.83, 36.66], [-0.8, 5.12, 52.84], [-2.7, 3.14, 53.07], [-2.69, 3.15, 50.37], [-0.8, 5.11, 50.29], [-0.8, 1.17, 47.62], [-2.7, 3.14, 47.62], [-2.7, 3.14, 44.9], [-0.8, 1.17, 44.9], [-0.8, 1.17, 42.19], [-2.7, 3.14, 42.19], [-2.76, 3.22, 39.54], [-0.8, 1.13, 39.42], [-1.06, 1.27, 36.89], [-2.75, 3.22, 36.8], [-4.6, 1.17, 52.84], [-6.5, -0.81, 53.07], [-6.49, -0.8, 50.37], [-4.6, 1.17, 50.29], [-4.6, 5.12, 47.62], [-6.5, -0.81, 47.62], [-6.5, -0.81, 44.9], [-4.6, 5.12, 44.9], [-4.6, 5.12, 42.19], [-6.5, -0.81, 42.19], [-6.46, -0.84, 39.66], [-4.6, 5.17, 39.45], [-4.61, 5.06, 36.21], [-6.55, -0.84, 36.67], [-4.6, 5.12, 52.84], [-6.5, 3.14, 53.07], [-6.49, 3.15, 50.37], [-4.6, 5.11, 50.29], [-4.6, 1.17, 47.62], [-6.5, 3.14, 47.62], [-6.5, 3.14, 44.9], [-4.6, 1.17, 44.9], [-4.6, 1.17, 42.19], [-6.5, 3.14, 42.19], [-6.44, 3.22, 39.55], [-4.6, 1.14, 39.44], [-4.59, 1.35, 36.92], [-6.45, 3.21, 36.8], [-8.4, 1.17, 52.84], [-10.3, -0.81, 53.07], [-10.29, -0.8, 50.37], [-8.4, 1.17, 50.29], [-8.4, -2.78, 47.62], [-10.3, -0.81, 47.62], [-10.3, -0.81, 44.9], [-8.4, -2.78, 44.9], [-8.4, -2.78, 42.19], [-10.3, -0.81, 42.19], [-10.33, -0.82, 39.64], [-8.43, -2.77, 39.44], [-8.4, -2.82, 36.88], [-10.44, -0.9, 36.63], [-8.4, -2.78, 52.84], [-10.3, 3.14, 53.07], [-10.29, 3.15, 50.37], [-8.4, -2.78, 50.29], [-8.4, 1.17, 47.62], [-10.3, 3.14, 47.62], [-10.3, 3.14, 44.9], [-8.4, 1.17, 44.9], [-8.4, 1.17, 42.19], [-10.3, 3.14, 42.19], [-10.28, 3.13, 39.65], [-8.41, 1.13, 39.43], [-8.15, 1.28, 36.9], [-10.15, 3.05, 36.62]], "relaxed_positions_A": [[-6.84, 1.32, 7.41], [-9.12, 2.64, 8.12], [-9.11, 0.0, 9.85], [-6.84, 1.32, 11.44], [-9.12, 2.63, 12.45], [-6.84, 1.32, 14.37], [-9.12, 2.63, 15.37], [-9.12, 0.0, 17.01], [-6.84, 1.32, 18.65], [-9.12, 2.63, 19.65], [-6.84, 1.32, 21.57], [-9.12, 2.63, 22.57], [-9.12, 0.0, 24.21], [-6.84, 1.32, 25.85], [-9.12, 2.63, 26.85], [-6.84, 1.32, 28.77], [-9.14, 2.64, 29.76], [-9.06, 0.12, 31.51], [-7.08, 1.5, 33.24], [-9.35, 2.84, 34.06], [-2.28, 1.32, 7.41], [-4.56, 2.64, 8.12], [-4.55, 0.0, 9.85], [-2.28, 1.32, 11.44], [-4.56, 2.63, 12.45], [-2.28, 1.32, 14.37], [-4.56, 2.63, 15.37], [-4.56, 0.0, 17.01], [-2.28, 1.32, 18.65], [-4.56, 2.63, 19.65], [-2.28, 1.32, 21.57], [-4.56, 2.63, 22.57], [-4.56, 0.0, 24.21], [-2.28, 1.32, 25.85], [-4.56, 2.63, 26.85], [-2.28, 1.32, 28.77], [-4.56, 2.61, 29.86], [-4.56, -0.29, 31.28], [-2.08, 1.49, 33.24], [-4.58, 2.63, 32.97], [-4.56, 5.27, 7.41], [-6.84, -1.31, 8.12], [-6.83, 3.95, 9.85], [-4.56, 5.26, 11.44], [-6.84, -1.32, 12.45], [-4.56, 5.26, 14.37], [-6.84, -1.32, 15.37], [-6.84, 3.95, 17.01], [-4.56, 5.26, 18.65], [-6.84, -1.32, 19.65], [-4.56, 5.26, 21.57], [-6.84, -1.32, 22.57], [-6.84, 3.95, 24.21], [-4.56, 5.26, 25.85], [-6.84, -1.32, 26.85], [-4.56, 5.26, 28.77], [-6.85, -1.32, 29.75], [-7.09, 4.05, 31.48], [-4.59, 5.38, 33.21], [-6.8, -1.11, 34.02], [-9.12, -2.63, 7.41], [-0.0, 2.64, 8.12], [-11.39, -3.94, 9.85], [-9.12, -2.63, 11.44], [0.0, 2.63, 12.45], [-9.12, -2.63, 14.37], [0.0, 2.63, 15.37], [0.0, 0.0, 17.01], [-9.12, -2.63, 18.65], [0.0, 2.63, 19.65], [-9.12, -2.63, 21.57], [0.0, 2.63, 22.57], [0.0, 0.0, 24.21], [-9.12, -2.63, 25.85], [0.0, 2.63, 26.85], [-9.12, -2.63, 28.77], [-11.37, -1.31, 29.76], [-0.08, 0.12, 31.51], [-9.04, -2.49, 33.17], [-11.21, -1.1, 34.06], [-0.0, 5.27, 7.41], [-2.28, 6.59, 8.12], [-2.27, 3.95, 9.85], [-11.4, 1.32, 11.44], [-2.28, 6.58, 12.45], [0.0, 5.26, 14.37], [-2.28, 6.58, 15.37], [-2.28, 3.95, 17.01], [0.0, 5.26, 18.65], [-2.28, 6.58, 19.65], [0.0, 5.26, 21.57], [-2.28, 6.58, 22.57], [-2.28, 3.95, 24.21], [0.0, 5.26, 25.85], [-2.28, 6.58, 26.85], [0.0, 5.26, 28.77], [-2.27, 6.57, 29.75], [-2.04, 4.02, 31.45], [-0.14, 5.41, 33.17], [-2.37, 6.78, 34.02], [-0.8, 1.18, 52.85], [-2.7, -0.8, 53.08], [-2.69, -0.79, 50.38], [-0.8, 1.17, 50.29], [-0.8, 5.12, 47.62], [-2.7, -0.8, 47.62], [-2.7, -0.8, 44.91], [-0.8, 5.12, 44.91], [-0.8, 5.12, 42.19], [-2.7, -0.8, 42.19], [-2.71, -0.85, 39.55], [-0.77, 5.14, 39.46], [-0.74, 5.12, 36.56], [-2.68, -0.82, 36.71], [-0.8, 5.13, 52.85], [-2.7, 3.15, 53.08], [-2.69, 3.16, 50.38], [-0.8, 5.12, 50.29], [-0.8, 1.18, 47.62], [-2.7, 3.15, 47.62], [-2.7, 3.15, 44.91], [-0.8, 1.18, 44.91], [-0.8, 1.18, 42.19], [-2.7, 3.15, 42.19], [-2.73, 3.24, 39.46], [-0.81, 1.14, 39.44], [-1.09, 1.28, 36.73], [-2.75, 3.25, 36.83], [-4.6, 1.18, 52.85], [-6.5, -0.8, 53.08], [-6.49, -0.79, 50.38], [-4.6, 1.17, 50.29], [-4.6, 5.12, 47.62], [-6.5, -0.8, 47.62], [-6.5, -0.8, 44.91], [-4.6, 5.12, 44.91], [-4.6, 5.12, 42.19], [-6.5, -0.8, 42.19], [-6.49, -0.84, 39.55], [-4.6, 5.17, 39.53], [-4.6, 5.03, 36.14], [-6.52, -0.82, 36.71], [-4.6, 5.13, 52.85], [-6.5, 3.15, 53.08], [-6.49, 3.16, 50.38], [-4.6, 5.12, 50.29], [-4.6, 1.18, 47.62], [-6.5, 3.15, 47.62], [-6.5, 3.15, 44.91], [-4.6, 1.18, 44.91], [-4.6, 1.18, 42.19], [-6.5, 3.15, 42.19], [-6.47, 3.24, 39.46], [-4.6, 1.15, 39.46], [-4.6, 1.37, 36.85], [-6.45, 3.25, 36.83], [-8.4, 1.18, 52.85], [-10.3, -0.8, 53.08], [-10.29, -0.79, 50.38], [-8.4, 1.17, 50.29], [-8.4, -2.77, 47.62], [-10.3, -0.8, 47.62], [-10.3, -0.8, 44.91], [-8.4, -2.77, 44.91], [-8.4, -2.77, 42.19], [-10.3, -0.8, 42.19], [-10.33, -0.81, 39.52], [-8.43, -2.76, 39.47], [-8.45, -2.78, 36.56], [-10.43, -0.89, 36.67], [-8.4, -2.77, 52.85], [-10.3, 3.15, 53.08], [-10.29, 3.16, 50.38], [-8.4, -2.78, 50.29], [-8.4, 1.18, 47.62], [-10.3, 3.15, 47.62], [-10.3, 3.15, 44.91], [-8.4, 1.18, 44.91], [-8.4, 1.18, 42.19], [-10.3, 3.15, 42.19], [-10.27, 3.15, 39.52], [-8.39, 1.14, 39.44], [-8.12, 1.29, 36.76], [-10.16, 3.06, 36.67]], "largest_force_eV_per_A": 0.029}, "run_times": ["structure search with the learned potential PET-MAD and D3 (184 atoms): 146 s on 16 vCPUs (AMD EPYC).", "r²SCAN+rVV10 potentials and edges of a bulk crystal in our DFT code, 2 runs (2 to 5 atoms): 5 to 9 s each on 16 vCPUs (AMD EPYC).", "HSE06 band edges of a bulk crystal in our DFT code, 2 runs (2 to 5 atoms): 5 to 8 s each on 16 vCPUs (AMD EPYC).", "r²SCAN+rVV10 relaxation of a slab in our DFT code, 3 runs (84 to 184 atoms): 34 to 813 s each on 16 vCPUs (Intel Xeon).", "r²SCAN+rVV10 single point of a slab in our DFT code, 3 runs (84 to 184 atoms): 49 to 297 s each on 16 vCPUs (Intel Xeon)."]}